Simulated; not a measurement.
{"formula": "Ca3Pd7Bi4", "space_group": "C2/m", "property": "orbital make-up of the electronic states", "method": {"name": "r²SCAN, with Löwdin's projections of the states", "program": "our DFT code", "known_error": "In our tests on 61 crystals, our DFT code and VASP agreed within 0.05 eV on a centre and 1 point on a share nine times in ten, but another choice of orbitals often changes a share by 10 to 60% of itself, and typically moves a centre by 0.1 eV, or by 0.3 for an early metal's d and 0.7 for a metal's p."}, "notes": ["Our DFT code projects the states on free atoms' orbitals, made orthogonal by Löwdin's method, and our own script averages over energy, so counts and shares are approximate.", "A shell's centre is the mean energy of the middle 80% of its filled states, over all its element's atoms, and its marks are the means around their 10% and 90% points. Its count includes its share of the bonds, so a formally empty shell has one too.", "Energies are from the Fermi level, and states are counted down to −12 eV, or −17 for Bi 6s and Bi 6p. A shell may have gaps between its marks, so its centre is a mean and needn't be a level. Weight in a distant band can pull a mark far out, and the centre too.", "Densities of states are of both spins, and are converged to about 5%, except beside narrow peaks and in dips. Those at the Fermi level are averaged over about 0.1 eV, so beside a steep edge they take in its tail.", "The rest of the states lies in shells that aren't named, such as most elements' outer s, or in no orbital, as between the atoms. Most metals' empty p shells aren't projected on, so their neighbours' counts and shares take in part of that weight.", "The empty d shell of Ca is projected on for the shares, and not for the counts.", "The d shell of Ca is wide enough to take in part of the neighbours' states, so its weight at the Fermi level can be too high.", "These states are calculated without spin–orbit coupling, which would split Bi 6p."], "structure": {"cell": {"a": 16.001, "b": 4.552, "c": 10.206, "beta": 124.82}, "sites": [["Ca", "2a", 0, 0, 0], ["Ca", "4i", 0.3312, 0, 0.3298], ["Pd", "2c", 0, 0, 0.5], ["Pd", "4i", 0.1124, 0, 0.8328], ["Pd", "4i", 0.3203, 0, 0.7154], ["Pd", "4i", 0.4919, 0, 0.6888], ["Bi", "4i", 0.1294, 0, 0.3961], ["Bi", "4i", 0.3277, 0, 0.9842]], "relaxed_in": "r²SCAN", "starting_structure": "a guess, made by putting other elements into another crystal's structure, and relaxing or resizing it with learned potentials"}, "values": {"filled_shells": {"Pd 4d": {"electrons_per_atom": 9.5, "centre_eV": -2.84, "lower_mark_eV": -4.3, "upper_mark_eV": -1.4}, "Bi 6s": {"electrons_per_atom": 1.8, "centre_eV": -11.33, "lower_mark_eV": -12.2, "upper_mark_eV": -5.6}, "Bi 6p": {"electrons_per_atom": 3.6, "centre_eV": -3.26, "lower_mark_eV": -5.2, "upper_mark_eV": -0.5}}, "states_at_the_fermi_level_per_eV_per_atom": 0.41, "mean_states_per_eV_per_atom_in_ranges_from_the_fermi_level": {"−1.5 to 0 eV": 0.59, "−0.3 to 0 eV": 0.44, "0 to 0.3 eV": 0.48, "0 to 1.5 eV": 0.34}, "shares_at_the_fermi_level_percent": {"Bi 6p": 40, "Pd 4d": 33, "Ca 3d": 11, "Bi 6s": 3, "the rest": 13}, "states_at_the_fermi_level_per_eV_per_atom_of_its_element": {"Ca 3d": 0.2, "Pd 4d": 0.27, "Bi 6s": 0.048, "Bi 6p": 0.56}}, "ground_state": {"method": "r²SCAN", "program": "our DFT code", "energy_above_hull_meV_per_atom": 6, "magnetic_order": "none"}, "notes_on_the_results": {"notes": ["Within 1.5 eV of the Fermi level the density of states, per eV and atom and averaged over about 0.1 eV, is highest (1.06) at the lower end of that range. Within 1.5 eV of the Fermi level it is lowest (0.19) at +1.40 eV."]}, "run_times": {"this_property": ["Our DFT code, r²SCAN single point with density of states, 2 runs (14 atoms, 9×9×9 k-mesh, 16×16×16 k-mesh for the density of states): 3.6 to 4.9 min each on 16 vCPUs (AMD EPYC).", "Of these, the runs added for the analysis of the shells (methods run: r²SCAN) used 78 vCPU-minutes.", "Of these, the runs added for the analysis of the Fermi level (methods run: r²SCAN) used 58 vCPU-minutes.", "A calculation may also rest on runs that weren't added for it."]}}